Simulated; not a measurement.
{"material": "P6₁ In₂Se₃(10-10) on I-42d ZnGeAs₂(110)", "family": "junctions of semiconductors and insulators", "design": {"substrate": "ZnGeAs2", "film": "In2Se3", "fit": 1}, "method": "One abrupt interface between two stoichiometric slabs in vacuum, at 0 K, with the film strained to the substrate. Indices are on the axes of each space group's standard setting. Each crystal was relaxed beforehand in r²SCAN+rVV10 in VASP. The learned potential PET-MAD ranked its faces and endings, and with D3 chose the arrangement, and but for magnetic metals and some other magnets set the film's thinning and inner displacements and each slab's far face, which DFT holds as they are. r²SCAN+rVV10 in our DFT code (PAW, 480 eV, dipole correction) relaxed up to 6 Å on each side of the interface, and the same atoms of each slab alone, for up to three pairs of endings. The values are those of the pair with the highest work of separation less the cost of its two cuts, which is the potential's less what the bare slabs gain in DFT. Band edges are those of the unstrained bulk crystals in HSE06, plus any spin–orbit shift from r²SCAN in VASP, lined up by the atoms' potentials in each slab's middle, and followed to the interface along any field there.", "check_against_measurements": {"summary": "The valence offsets were compared with published measurements on 103 pairs, whatever face was measured, and the conduction offsets on 40, many of them derived from measured gaps. They were 0.91 and 0.93 eV off (root mean square). Half of the valence offsets were within 0.38 eV, but 19 missed by over 1 eV, and the worst by 3.9 eV. Sorted afterwards, those with a face that is said to be made neutral by a partly filled plane, or with a warning of a field, did no better than predicting no change, and those with a gap of over 6 eV were about 1.2 eV off. The work and the dipole are unchecked. About a fifth of the library was added after this comparison: most of its magnets, ordered alloys and semimetals, every crystal of over 24 atoms, and those with Pr, Nd or a noble gas.", "properties": {"valence offset": {"bar": "missed, with a mean error in a change of 0.92 eV, against a bar of 0.35 and 1.76 for predicting no change", "least_change_taken_as_resolved": "0.95 eV"}, "conduction offset": {"bar": "missed, with a mean error in a change of 0.70 eV, against a bar of 0.35 and 1.42 for predicting no change", "least_change_taken_as_resolved": "0.95 eV"}}}, "known_limit": "Our DFT code often warns that a k-mesh, which is shifted off Γ, lacks the crystal's symmetry. For 107 bulk crystals with that warning, the HSE06 gaps were within 0.1 eV of VASP's. Its effect on the slabs is untested.", "warnings": ["Only those faces of In₂Se₃ that have small cells were tried, so it may have one of lower energy.", "Nothing tests how far the two crystals would react in time, or whether this interface could be grown. Other faces, endings or oxygen contents can give very different values."], "caution": "Some of these results are doubtful; see the notes after them.", "substrate": {"formula": "ZnGeAs2", "space_group": "I-42d", "lattice_lengths_A": [5.655, 5.655, 11.166], "face": "(110)", "cells_in_the_ending": 1, "outer_planes_before_relaxing": "ZnGeAs₂, ZnGeAs₂ at 2.0 Å", "on_the_relaxed_bare_face": "each element's outermost atom lies at a depth of 0.0 Å for As, 0.8 Å for Zn and 0.8 Å for Ge", "hse06_gap_eV": 1.02, "r2scan_rvv10_gap_without_spin_orbit_coupling_eV": 0.65, "spin_orbit_coupling_included": true, "bare_ionisation_energy_eV": 5.14, "bare_electron_affinity_eV": 4.12}, "film": {"formula": "In2Se3", "space_group": "P6_1", "lattice_lengths_A": [7.203, 7.203, 19.316], "face": "(10-10)", "cells_in_the_ending": 1, "outer_planes_before_relaxing": "In₂Se₄, In₂Se₂ at 0.4 Å, Se₃ at 2.0 Å, In₄Se at 2.3 Å", "on_the_relaxed_bare_face": "each element's outermost atom lies at a depth of 0.0 Å for Se and 1.0 Å for In", "note": "The lattice lengths are the unstrained crystal's, and the bare levels the strained film's.", "hse06_gap_eV": 1.86, "r2scan_rvv10_gap_without_spin_orbit_coupling_eV": 1.48, "spin_orbit_coupling_included": true, "bare_ionisation_energy_eV": 6.32, "bare_electron_affinity_eV": 4.45}, "fit": "1 cell of In₂Se₃(10-10) on 3 of ZnGeAs₂(110), with [1-210] along [1-11], in 133.9 Å² and 264 atoms; the film is strained by +1.1% and −4.7% in the plane and +2.3% along its normal", "values": {"valence_offset_eV": -1.07, "conduction_offset_eV": -0.22, "work_of_separation_J_per_m2": 0.65, "shortest_distance_across_A": 2.42, "interface_dipole_eV": 0.11, "alignment": "staggered (type II), with the lower conduction edge in In₂Se₃ and the higher valence edge in ZnGeAs₂"}, "standard_errors": {}, "definitions": {"valence_offset_eV": "The film's valence edge less the substrate's.", "conduction_offset_eV": "The film's conduction edge less the substrate's.", "work_of_separation_J_per_m2": "The energy to part the interface into two relaxed slabs, with the film still strained.", "shortest_distance_across_A": "The shortest distance between an atom of the substrate and one of the film.", "interface_dipole_eV": "How far joining raises the film's levels against the substrate's, from where a common vacuum level puts them."}, "search": ["the learned potential PET-MAD, with D3's dispersion, relaxed 32 placings of 2 pairs of endings, and has a work of separation of 0.66 J/m² for this one", "ZnGeAs₂ ends, before relaxing and in one cell of its face, in ZnGeAs₂, ZnGeAs₂ at 2.0 Å", "In₂Se₃ ends, before relaxing and in one cell of its face, in In₂Se₄, In₂Se₂ at 0.4 Å, Se₃ at 2.0 Å, In₄Se at 2.3 Å", "In₂Se₃ is chiral, and the search may have laid it in either hand"], "other_endings": ["in the same DFT with In₂Se₃ ending in Se₂, In₂Se at 0.5 Å, In₂Se₂ at 2.3 Å, In₂Se₄ at 2.6 Å (the cut goes through a plane of Se₃, and leaves it partly filled, with Se₂), which ranks 0.11 J/m² behind: valence offset −0.80 eV, conduction offset +0.04 eV, dipole −0.06 eV and work of separation 0.56 J/m², with a bare ionisation energy of 5.89 eV for In₂Se₃ and Se–Ge nearest across (its joined cell's furthest atom, of Se, moved 1.19 Å)"], "bonding": "shortest distance across 2.42 Å (Se–As, the film's atom first); contacts within 1.17 times their covalent radii and 0.7 Å of both atoms' shortest: Se–As 1.5 per nm² at 2.42–2.44 Å, Se–Ge 1.5 per nm² at 2.43–2.63 Å, Se–Zn 1.5 per nm² at 2.52–2.71 Å, In–Zn 0.7 per nm² at 2.56 Å, In–As 1.5 per nm² at 2.56–2.72 Å, In–Ge 0.7 per nm² at 2.66 Å", "structure": {"cell_A": [[6.867, 0.0, 0.0], [0.236, 19.505, 0.0], [0.0, 0.0, 64.0]], "symbols": "As Zn Ge As As Zn Ge As As Zn Ge As As Zn Ge As As Zn Ge As As Zn Ge As As Zn Ge As As Zn Ge As As Zn Ge As As Zn Ge As As Zn Ge As As Zn Ge As As Zn Ge As As Zn Ge As As Zn Ge As As Zn Ge As As Zn Ge As As Zn Ge As As Zn Ge As As Zn Ge As As Zn Ge As As Zn Ge As As Zn Ge As As Zn Ge As As Zn Ge As As Zn Ge As As Zn Ge As As Zn Ge As As Zn Ge As As Zn Ge As As Zn Ge As As Zn Ge As As Zn Ge As As Zn Ge As As Zn Ge As As Zn Ge As Se Se Se In Se In In In Se Se Se Se Se In In In In Se Se Se Se Se In In In Se In Se Se Se Se Se Se In Se In In In Se Se Se Se Se In In In In Se Se Se Se Se In In In Se In Se Se Se Se Se Se In Se In In In Se Se Se Se Se In In In In Se Se Se Se Se In In In Se In Se Se Se Se Se Se In Se In In In Se Se Se Se Se In In In In Se Se Se Se Se In In In Se In Se Se Se", "substrate_atoms": 144, "positions_from_the_learned_potential_A": [[1.35, 3.98, 7.74], [6.12, 3.07, 8.52], [3.96, 19.16, 8.54], [5.85, 0.65, 7.98], [2.32, 0.85, 10.09], [2.26, 3.31, 9.97], [0.27, 19.5, 10.07], [4.6, 4.05, 10.11], [5.75, 0.8, 12.1], [3.68, 19.5, 12.11], [5.75, 3.24, 12.1], [1.19, 4.05, 12.08], [4.63, 4.06, 14.09], [0.0, -0.0, 14.1], [2.33, 3.25, 14.1], [2.3, 0.81, 14.1], [1.2, 4.07, 16.09], [5.76, 3.25, 16.1], [3.43, -0.0, 16.1], [5.73, 0.81, 16.1], [2.3, 0.81, 18.09], [2.33, 3.25, 18.09], [0.0, -0.0, 18.09], [4.63, 4.07, 18.1], [5.73, 0.81, 20.09], [1.22, 6.5, 20.09], [5.76, 3.25, 20.09], [1.19, 4.06, 20.1], [4.63, 4.06, 22.09], [0.0, -0.0, 22.09], [2.33, 3.25, 22.09], [2.3, 0.81, 22.1], [1.2, 4.07, 24.09], [5.76, 3.25, 24.09], [3.43, 0.0, 24.09], [5.73, 0.81, 24.1], [2.27, 0.81, 26.11], [2.29, 3.24, 26.1], [6.82, 0.03, 26.12], [4.59, 4.06, 26.06], [5.58, 0.84, 28.07], [1.3, 6.43, 27.94], [5.64, 3.28, 28.12], [1.09, 4.04, 28.06], [4.6, 3.91, 30.22], [0.08, 0.21, 29.96], [2.3, 3.12, 29.96], [2.33, 0.8, 30.44], [6.0, 10.48, 7.74], [3.91, 9.57, 8.52], [1.51, 6.15, 8.54], [3.64, 7.16, 7.98], [0.11, 7.35, 10.09], [6.92, 9.81, 9.97], [4.7, 6.49, 10.07], [2.39, 10.55, 10.11], [3.54, 7.3, 12.1], [1.24, 6.5, 12.11], [3.54, 9.74, 12.1], [5.85, 10.55, 12.08], [2.42, 10.56, 14.09], [4.66, 6.5, 14.1], [0.12, 9.75, 14.1], [0.09, 7.32, 14.1], [5.85, 10.57, 16.09], [3.55, 9.75, 16.1], [1.22, 6.5, 16.1], [3.52, 7.31, 16.1], [6.95, 7.31, 18.09], [0.12, 9.75, 18.09], [4.66, 6.5, 18.09], [2.42, 10.57, 18.1], [3.52, 7.32, 20.09], [5.88, 13.0, 20.09], [3.55, 9.75, 20.09], [5.85, 10.56, 20.1], [2.42, 10.56, 22.09], [4.66, 6.5, 22.09], [0.12, 9.75, 22.09], [0.09, 7.32, 22.1], [5.85, 10.57, 24.09], [3.55, 9.75, 24.09], [1.22, 6.5, 24.09], [3.52, 7.31, 24.1], [0.09, 7.33, 26.05], [0.17, 9.77, 26.07], [4.68, 6.47, 26.06], [2.48, 10.56, 26.12], [3.56, 7.28, 28.05], [5.91, 13.01, 28.18], [3.72, 9.7, 28.06], [5.99, 10.59, 28.12], [2.66, 10.5, 30.11], [4.71, 6.34, 29.96], [0.37, 9.59, 30.0], [0.17, 7.26, 29.86], [3.79, 16.98, 7.74], [1.7, 16.07, 8.52], [6.17, 12.66, 8.54], [1.43, 13.66, 7.98], [4.77, 13.85, 10.09], [4.71, 16.31, 9.97], [2.49, 12.99, 10.07], [7.05, 17.05, 10.11], [1.33, 13.8, 12.1], [5.89, 13.0, 12.11], [1.33, 16.24, 12.1], [3.64, 17.05, 12.08], [7.07, 17.07, 14.09], [2.45, 13.0, 14.1], [4.77, 16.25, 14.1], [4.75, 13.82, 14.1], [3.64, 17.07, 16.09], [1.34, 16.25, 16.1], [5.88, 13.0, 16.1], [1.31, 13.81, 16.1], [4.74, 13.81, 18.09], [4.77, 16.25, 18.09], [2.45, 13.0, 18.09], [0.21, 17.07, 18.1], [1.31, 13.82, 20.09], [3.43, -0.0, 20.09], [1.34, 16.25, 20.09], [3.64, 17.07, 20.1], [7.07, 17.07, 22.09], [2.45, 13.0, 22.09], [4.77, 16.25, 22.09], [4.75, 13.82, 22.1], [3.64, 17.07, 24.09], [1.34, 16.25, 24.09], [5.88, 13.0, 24.09], [1.31, 13.81, 24.1], [4.76, 13.82, 26.14], [4.79, 16.27, 26.09], [2.47, 12.99, 26.06], [0.21, 17.08, 26.09], [1.34, 13.78, 28.05], [3.21, 0.14, 28.28], [1.45, 16.22, 28.02], [3.65, 17.19, 28.05], [7.02, 17.15, 29.84], [2.42, 12.97, 30.06], [4.64, 16.35, 30.1], [4.62, 13.91, 30.11], [1.45, 1.24, 55.8], [3.68, 9.61, 55.93], [1.53, 13.79, 55.96], [2.26, 16.05, 55.25], [4.32, 4.33, 55.61], [3.85, 19.44, 55.23], [3.33, 7.18, 55.18], [1.79, 3.91, 55.12], [4.3, 17.21, 56.26], [1.02, 6.24, 55.78], [4.73, 13.19, 53.95], [0.53, 10.45, 53.75], [0.62, 17.34, 53.75], [0.45, 13.1, 53.73], [4.73, 10.32, 53.71], [0.55, 0.67, 53.32], [5.13, 3.59, 53.33], [5.07, 7.32, 53.23], [4.81, 0.85, 53.19], [0.74, 3.42, 52.76], [4.37, 16.39, 51.72], [1.23, 7.19, 51.53], [3.87, 13.47, 51.51], [1.82, 16.8, 51.48], [1.42, 9.84, 51.4], [1.31, 14.0, 51.44], [3.72, 6.57, 51.25], [3.59, 3.92, 51.28], [2.0, 0.14, 51.23], [3.86, 10.65, 51.23], [4.92, 0.94, 49.42], [6.82, 9.93, 49.28], [5.33, 13.66, 49.27], [5.16, 16.29, 49.26], [0.65, 4.19, 49.24], [0.43, 0.04, 49.2], [0.27, 7.09, 49.07], [4.96, 3.82, 49.04], [0.8, 16.92, 49.04], [4.6, 6.67, 48.86], [1.38, 13.18, 47.53], [4.01, 10.42, 47.33], [3.84, 17.22, 47.27], [3.92, 13.05, 47.18], [1.39, 10.34, 47.16], [3.97, 0.59, 47.01], [1.5, 3.31, 46.99], [1.69, 7.44, 46.91], [1.35, 0.68, 46.84], [4.04, 3.44, 46.64], [0.92, 16.39, 45.32], [4.72, 7.17, 45.14], [0.48, 13.56, 45.12], [5.24, 16.84, 45.11], [4.91, 9.8, 44.97], [4.79, 13.95, 44.94], [0.35, 6.54, 44.92], [0.11, 3.93, 44.89], [5.39, 0.16, 44.88], [0.44, 10.68, 44.75], [1.48, 0.94, 43.04], [3.39, 9.93, 42.9], [1.9, 13.66, 42.89], [1.73, 16.29, 42.88], [4.09, 4.19, 42.86], [3.86, 0.04, 42.81], [3.71, 7.09, 42.69], [1.53, 3.82, 42.66], [4.23, 16.92, 42.65], [1.16, 6.67, 42.48], [4.82, 13.18, 41.15], [0.58, 10.42, 40.94], [0.41, 17.22, 40.89], [0.49, 13.05, 40.8], [4.82, 10.34, 40.77], [0.54, 0.59, 40.63], [4.93, 3.31, 40.61], [5.12, 7.44, 40.53], [4.78, 0.68, 40.46], [0.6, 3.44, 40.25], [4.35, 16.39, 38.94], [1.28, 7.17, 38.76], [3.91, 13.56, 38.74], [1.81, 16.84, 38.72], [1.48, 9.8, 38.58], [1.35, 13.95, 38.56], [3.78, 6.54, 38.54], [3.54, 3.93, 38.51], [1.96, 0.16, 38.5], [3.87, 10.68, 38.36], [5.03, 0.96, 36.72], [6.7, 10.0, 36.6], [5.31, 13.61, 36.47], [5.18, 16.27, 36.51], [0.78, 4.29, 36.4], [0.53, 0.06, 36.38], [0.2, 7.14, 36.36], [5.09, 3.8, 36.37], [0.81, 16.9, 36.25], [4.56, 6.66, 36.1], [1.32, 13.19, 34.6], [3.76, 10.22, 34.56], [3.8, 17.25, 34.61], [3.86, 12.84, 34.48], [1.12, 10.38, 34.4], [4.16, 0.79, 34.27], [1.7, 3.35, 34.19], [1.48, 7.56, 34.16], [1.54, 0.73, 34.09], [4.28, 3.52, 33.91], [1.04, 16.58, 32.02], [4.33, 6.83, 32.38], [1.02, 13.81, 32.03], [5.27, 17.24, 32.53], [4.14, 9.37, 32.11], [5.2, 14.0, 32.48], [0.13, 6.46, 32.3], [0.72, 3.92, 31.88], [5.49, 0.24, 32.14], [6.48, 10.64, 32.04]], "relaxed_positions_A": [[1.35, 3.98, 7.74], [6.12, 3.07, 8.52], [3.96, 19.16, 8.54], [5.85, 0.65, 7.98], [2.32, 0.85, 10.09], [2.26, 3.31, 9.97], [0.27, 19.5, 10.07], [4.6, 4.05, 10.11], [5.75, 0.8, 12.1], [3.68, 19.5, 12.11], [5.75, 3.24, 12.1], [1.19, 4.05, 12.08], [4.63, 4.06, 14.09], [0.0, 0.0, 14.1], [2.33, 3.25, 14.1], [2.3, 0.81, 14.1], [1.2, 4.07, 16.09], [5.76, 3.25, 16.1], [3.43, 0.0, 16.1], [5.73, 0.81, 16.1], [2.3, 0.81, 18.09], [2.33, 3.25, 18.09], [0.0, 0.0, 18.09], [4.63, 4.07, 18.1], [5.73, 0.81, 20.09], [1.22, 6.5, 20.09], [5.76, 3.25, 20.09], [1.19, 4.06, 20.1], [4.63, 4.06, 22.09], [0.0, 0.0, 22.09], [2.33, 3.25, 22.09], [2.3, 0.81, 22.1], [1.2, 4.07, 24.09], [5.76, 3.25, 24.09], [3.43, 0.0, 24.09], [5.73, 0.81, 24.1], [2.27, 0.8, 26.11], [2.29, 3.23, 26.09], [6.83, 0.03, 26.11], [4.59, 4.05, 26.07], [5.58, 0.84, 28.06], [1.3, 6.42, 27.93], [5.64, 3.27, 28.12], [1.1, 4.02, 28.07], [4.62, 3.91, 30.22], [0.13, 0.23, 29.92], [2.31, 3.12, 29.97], [2.35, 0.8, 30.5], [6.0, 10.48, 7.74], [3.91, 9.57, 8.52], [1.51, 6.15, 8.54], [3.64, 7.16, 7.98], [0.11, 7.35, 10.09], [6.92, 9.81, 9.97], [4.7, 6.49, 10.07], [2.39, 10.55, 10.11], [3.54, 7.3, 12.1], [1.24, 6.5, 12.11], [3.54, 9.74, 12.1], [5.85, 10.55, 12.08], [2.42, 10.56, 14.09], [4.66, 6.5, 14.1], [0.12, 9.75, 14.1], [0.09, 7.32, 14.1], [5.85, 10.57, 16.09], [3.55, 9.75, 16.1], [1.22, 6.5, 16.1], [3.52, 7.31, 16.1], [6.95, 7.31, 18.09], [0.12, 9.75, 18.09], [4.66, 6.5, 18.09], [2.42, 10.57, 18.1], [3.52, 7.32, 20.09], [5.88, 13.0, 20.09], [3.55, 9.75, 20.09], [5.85, 10.56, 20.1], [2.42, 10.56, 22.09], [4.66, 6.5, 22.09], [0.12, 9.75, 22.09], [0.09, 7.32, 22.1], [5.85, 10.57, 24.09], [3.55, 9.75, 24.09], [1.22, 6.5, 24.09], [3.52, 7.31, 24.1], [0.09, 7.32, 26.05], [0.18, 9.76, 26.06], [4.68, 6.47, 26.05], [2.5, 10.56, 26.13], [3.56, 7.28, 28.04], [5.91, 13.01, 28.17], [3.73, 9.7, 28.06], [6.02, 10.59, 28.12], [2.67, 10.5, 30.1], [4.72, 6.33, 29.93], [0.39, 9.59, 29.99], [0.18, 7.25, 29.88], [3.79, 16.98, 7.74], [1.7, 16.07, 8.52], [6.17, 12.66, 8.54], [1.43, 13.66, 7.98], [4.77, 13.85, 10.09], [4.71, 16.31, 9.97], [2.49, 12.99, 10.07], [7.05, 17.05, 10.11], [1.33, 13.8, 12.1], [5.89, 13.0, 12.11], [1.33, 16.24, 12.1], [3.64, 17.05, 12.08], [7.07, 17.07, 14.09], [2.45, 13.0, 14.1], [4.77, 16.25, 14.1], [4.75, 13.82, 14.1], [3.64, 17.07, 16.09], [1.34, 16.25, 16.1], [5.88, 13.0, 16.1], [1.31, 13.81, 16.1], [4.74, 13.81, 18.09], [4.77, 16.25, 18.09], [2.45, 13.0, 18.09], [0.21, 17.07, 18.1], [1.31, 13.82, 20.09], [3.43, 0.0, 20.09], [1.34, 16.25, 20.09], [3.64, 17.07, 20.1], [7.07, 17.07, 22.09], [2.45, 13.0, 22.09], [4.77, 16.25, 22.09], [4.75, 13.82, 22.1], [3.64, 17.07, 24.09], [1.34, 16.25, 24.09], [5.88, 13.0, 24.09], [1.31, 13.81, 24.1], [4.76, 13.83, 26.14], [4.79, 16.27, 26.09], [2.47, 12.99, 26.06], [0.22, 17.08, 26.09], [1.35, 13.79, 28.05], [3.2, 0.16, 28.31], [1.46, 16.23, 28.01], [3.66, 17.2, 28.05], [7.03, 17.18, 29.81], [2.39, 12.97, 30.07], [4.67, 16.35, 30.07], [4.62, 13.91, 30.13], [1.43, 1.23, 55.8], [3.66, 9.6, 55.93], [1.51, 13.79, 55.96], [2.24, 16.05, 55.26], [4.3, 4.33, 55.62], [3.83, 19.44, 55.24], [3.31, 7.18, 55.19], [1.77, 3.91, 55.13], [4.28, 17.21, 56.26], [1.0, 6.24, 55.79], [4.7, 13.18, 53.96], [0.51, 10.45, 53.76], [0.6, 17.34, 53.76], [0.43, 13.1, 53.73], [4.71, 10.32, 53.72], [0.53, 0.67, 53.33], [5.11, 3.59, 53.34], [5.05, 7.31, 53.24], [4.78, 0.85, 53.2], [0.72, 3.41, 52.77], [4.35, 16.38, 51.72], [1.21, 7.18, 51.54], [3.85, 13.46, 51.52], [1.8, 16.8, 51.48], [1.4, 9.84, 51.41], [1.29, 14.0, 51.44], [3.7, 6.57, 51.26], [3.57, 3.91, 51.29], [1.97, 0.14, 51.24], [3.83, 10.64, 51.23], [4.89, 0.93, 49.43], [6.8, 9.93, 49.29], [5.31, 13.66, 49.28], [5.14, 16.28, 49.27], [0.63, 4.19, 49.25], [0.41, 0.04, 49.21], [0.25, 7.09, 49.08], [4.94, 3.82, 49.05], [0.78, 16.91, 49.05], [4.57, 6.67, 48.87], [1.36, 13.17, 47.54], [3.99, 10.41, 47.33], [3.82, 17.21, 47.28], [3.9, 13.05, 47.19], [1.37, 10.34, 47.16], [3.95, 0.59, 47.02], [1.48, 3.3, 47.0], [1.67, 7.44, 46.92], [1.33, 0.67, 46.85], [4.02, 3.43, 46.64], [0.89, 16.39, 45.33], [4.69, 7.17, 45.15], [0.45, 13.56, 45.13], [5.22, 16.83, 45.11], [4.89, 9.8, 44.97], [4.76, 13.95, 44.95], [0.33, 6.54, 44.93], [0.09, 3.92, 44.9], [5.37, 0.15, 44.89], [0.42, 10.67, 44.75], [1.46, 0.93, 43.04], [3.37, 9.93, 42.9], [1.87, 13.66, 42.89], [1.71, 16.28, 42.88], [4.07, 4.19, 42.86], [3.84, 0.04, 42.82], [3.68, 7.09, 42.7], [1.51, 3.82, 42.67], [4.21, 16.91, 42.66], [1.14, 6.67, 42.48], [4.8, 13.17, 41.15], [0.56, 10.41, 40.95], [0.38, 17.21, 40.89], [0.47, 13.05, 40.8], [4.8, 10.34, 40.78], [0.51, 0.59, 40.64], [4.91, 3.3, 40.61], [5.1, 7.44, 40.54], [4.76, 0.67, 40.47], [0.58, 3.43, 40.26], [4.33, 16.39, 38.95], [1.26, 7.17, 38.76], [3.89, 13.56, 38.74], [1.79, 16.83, 38.73], [1.46, 9.8, 38.59], [1.33, 13.95, 38.56], [3.76, 6.54, 38.54], [3.52, 3.92, 38.52], [1.94, 0.15, 38.51], [3.85, 10.67, 38.37], [5.01, 0.96, 36.73], [6.68, 10.01, 36.6], [5.28, 13.6, 36.48], [5.15, 16.26, 36.5], [0.76, 4.3, 36.41], [0.5, 0.05, 36.38], [0.17, 7.15, 36.37], [5.08, 3.79, 36.37], [0.78, 16.9, 36.27], [4.53, 6.67, 36.11], [1.31, 13.18, 34.63], [3.74, 10.22, 34.54], [3.76, 17.25, 34.62], [3.84, 12.82, 34.46], [1.1, 10.38, 34.38], [4.15, 0.78, 34.27], [1.68, 3.36, 34.19], [1.46, 7.57, 34.17], [1.53, 0.73, 34.1], [4.27, 3.53, 33.92], [1.02, 16.59, 32.0], [4.31, 6.83, 32.37], [1.02, 13.83, 32.05], [5.22, 17.24, 32.51], [4.14, 9.37, 32.09], [5.19, 14.04, 32.5], [0.11, 6.45, 32.31], [0.69, 3.91, 31.87], [5.54, 0.23, 32.2], [6.46, 10.66, 32.02]], "largest_force_eV_per_A": 0.042}, "notes_on_the_results": {"warnings": ["Alone, the slab of In₂Se₃ has rearranged, moving an atom of Se by 1.2 Å. Its bare levels are that slab's, and the work is measured against it."]}, "run_times": ["structure search with the learned potential PET-MAD and D3 (264 atoms): 1,171 s on 16 vCPUs (AMD EPYC).", "r²SCAN+rVV10 potentials and edges of a bulk crystal in our DFT code, 2 runs (8 to 30 atoms): 7 to 32 s each on 16 vCPUs (AMD EPYC, Intel Xeon).", "HSE06 band edges of a bulk crystal in our DFT code (8 atoms): 28 s on 16 vCPUs (Intel Xeon).", "HSE06 band edges of a bulk crystal in our DFT code (30 atoms): 81 s on 60 vCPUs (Intel Xeon).", "r²SCAN+rVV10 relaxation of a slab in our DFT code, 2 runs (264 atoms): 536 to 819 s each on 60 vCPUs (AMD EPYC, Intel Xeon).", "r²SCAN+rVV10 single point of a slab in our DFT code, 2 runs (264 atoms): 703 to 1,201 s each on 60 vCPUs (Intel Xeon).", "r²SCAN+rVV10 relaxation of a slab in our DFT code, 3 runs (120 to 144 atoms): 194 to 532 s each on 16 vCPUs (Intel Xeon).", "r²SCAN+rVV10 single point of a slab in our DFT code, 3 runs (120 to 144 atoms): 230 to 387 s each on 16 vCPUs (AMD EPYC, Intel Xeon).", "r²SCAN+rVV10 relaxation of a slab in our DFT code, with no result as it stopped with an error, 4 runs: 333 to 594 s each on 16 vCPUs (Intel Xeon)."]}